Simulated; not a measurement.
{"formula": "Ti2Au3", "space_group": "P4/nmm", "property": "magnetic ground state among collinear orders", "method": {"name": "r²SCAN", "program": "dft", "known_error": "On metals with no moment on V to Ni or in an f shell in our tests, it told rightly whether a magnet has a net moment or is an antiferromagnet in 4 of 7, gave moments to 7 of 18 that have no magnetic order, and made weak magnets' moments several times too large. Its competing phases and elements may have used any of our builds. Put on one zero, their energies agreed within 0.13 meV per atom in nine of ten, but about one magnetic run in fifty ended in another state."}, "notes": ["The moments are spins alone, and a site's is that within a sphere whose radius is about 0.4 of its atom's shortest bond.", "A label such as Ti2 counts that element's sites, in the structure's order.", "The values with spin–orbit coupling rest on a further run, with no atom moved and the spins started along c. All the others leave it out.", "r²SCAN can give a metal moments that are too large, or that the real one lacks, and can choose the wrong order."], "caution": "Some of these results are doubtful; see the notes after them.", "structure": {"origin_choice": 2, "cell": {"a": 3.39, "c": 14.664}, "sites": [["Ti", "2c", 0.25, 0.25, 0.056], ["Ti", "2c", 0.25, 0.25, 0.6486], ["Au", "2c", 0.25, 0.25, 0.2549], ["Au", "2c", 0.25, 0.25, 0.4487], ["Au", "2c", 0.25, 0.25, 0.8525]], "relaxed_in": "r²SCAN", "starting_structure": "a guess, made by putting other elements into another crystal's structure, and relaxing or resizing it with learned potentials"}, "values": {"magnetic_order": "antiferromagnetic", "kind_of_order_is_decided_in_this_method": true, "net_moment_μB_per_formula_unit": 0.0, "site_moments_μB": {"Ti2": [0.55, -0.55]}, "with_spin_orbit": {"sizes_of_spin_moments_μB": {"Ti": {"from": 0.01, "to": 0.49}}}, "without_it_on_the_same_k_points": {"sizes_of_spin_moments_μB": {"Ti": {"from": 0.02, "to": 0.54}}}, "list_of_orders": [{"order": "the ground state's order (spins opposed in none of the Ti2–Ti2 pairs at 3.39 Å, all at 4.97 Å and none at 10.58 Å)", "energy_meV_per_magnetic_atom": -7.5}, {"order": "spins opposed in none of the Ti2–Ti2 pairs at 3.39 Å, all at 4.97 Å and all at 10.58 Å", "energy_meV_per_magnetic_atom": -6.8}, {"order": "parallel spins", "energy_meV_per_magnetic_atom": 0}, {"order": "spins opposed in none of the Ti2–Ti2 pairs at 3.39 Å, none at 4.97 Å and all at 10.58 Å", "energy_meV_per_magnetic_atom": 0.3}]}, "ground_state": {"method": "r²SCAN", "program": "dft", "energy_above_hull_meV_per_atom": 8}, "notes_on_the_results": {"notes": ["By their coarse meshes of k-points, the list's energies can be several meV off.", "Learned potentials relaxed some other structures of this formula and put them higher, and DFT didn't calculate them, so one may still be lower.", "Spins are parallel out to 4.79 Å, and opposed in all of the Ti2–Ti2 pairs at 4.97 Å and in none at 6.78 Å. The spins form (001) layers 4.4 to 10.3 Å apart, two up and two down.", "This is the lowest state found from nine collinear starts. The list's distances and energies, per magnetic atom, are from rougher runs with fewer k-points, on the structure relaxed from parallel spins. With the full k-points, and relaxed only where that promised a gain, this state lies 6.6 meV per magnetic atom below parallel spins. Relaxing this order promised next to no gain, so its structure is the one to which the parallel start relaxed. The list leaves out further states, from +14.2 up. The atoms that count as magnetic here are half of the Ti."]}}